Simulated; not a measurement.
{"formula": "Li7MnN4", "space_group": "P4_2/nmc", "property": "magnetic ground state among collinear orders", "method": {"name": "r²SCAN", "program": "dft", "known_error": "On insulators without a U in our tests, it told rightly whether a magnet has a net moment or is an antiferromagnet in 124 of 135, missed measured ordered moments by 0.4 μB on average, and gave an order to 9 of 22 that really have none. Its competing phases and elements may have used any of our builds. Put on one zero, their energies agreed within 0.13 meV per atom in nine of ten, but about one magnetic run in fifty ended in another state."}, "notes": ["The moments are spins alone, and a site's is that within a sphere whose radius is about 0.4 of its atom's shortest bond."], "caution": "Some of these results are doubtful; see the notes after them.", "structure": {"origin_choice": 2, "cell": {"a": 6.67, "c": 4.807}, "sites": [["Li", "2a", 0.75, 0.25, 0.75], ["Li", "4d", 0.25, 0.25, 0.1539], ["Li", "8f", 0.0121, 0.9879, 0.25], ["Mn", "2b", 0.75, 0.25, 0.25], ["N", "8g", 0.25, 0.5257, 0.9591]], "relaxed_in": "r²SCAN", "starting_structure": "a guess, made by putting other elements into another crystal's structure, and relaxing or resizing it with learned potentials"}, "values": {"magnetic_order": "antiferromagnetic", "kind_of_order_is_decided_in_this_method": true, "net_moment_μB_per_formula_unit": 0.0, "site_moments_μB": {"Mn": [1.5, -1.5], "N": [0.03, -0.03]}, "list_of_orders": [{"order": "the ground state's order (spins opposed in all of the Mn–Mn pairs at 4.81 Å, half at 5.29 Å and none at 6.67 Å)", "energy_meV_per_magnetic_atom": -2.4}, {"order": "spins opposed in all of the Mn–Mn pairs at 4.81 Å, half at 5.29 Å and half at 6.67 Å", "energy_meV_per_magnetic_atom": -2.3}, {"order": "spins opposed in all of the Mn–Mn pairs at 4.81 Å, half at 5.29 Å and all at 6.67 Å", "energy_meV_per_magnetic_atom": -2.1}, {"order": "spins opposed in none of the Mn–Mn pairs at 4.81 Å, half at 5.29 Å and half at 6.67 Å", "energy_meV_per_magnetic_atom": 0.0}, {"order": "parallel spins", "energy_meV_per_magnetic_atom": 0}]}, "ground_state": {"method": "r²SCAN", "program": "dft", "energy_above_hull_meV_per_atom": 0}, "notes_on_the_results": {"notes": ["By their coarse meshes of k-points, the list's energies can be several meV off.", "Spins are opposed in all of the Mn–Mn pairs at 4.81 Å and in half at 5.29 Å. The spins form (001) layers 2.4 Å apart, two up and two down.", "This is the lowest state found from eight collinear starts. The list's distances and energies, per Mn, are from rougher runs with fewer k-points, on the structure relaxed from parallel spins. With the full k-points, and relaxed only where that promised a gain, this state lies 2.3 meV per Mn below parallel spins. Relaxing this order promised next to no gain, so its structure is the one to which the parallel start relaxed. The list leaves out further states, from 0.0 up.", "Without a U, the gap in r²SCAN of a compound with moments on an open d shell can be several times too narrow."]}}